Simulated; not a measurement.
{"subject": "Segregation of C to the Σ7 (321)[-111] symmetric tilt boundary of Rh (fcc)", "series": ["Guests at the Σ7 (321)[-111] symmetric tilt boundary of Rh (fcc), in which the guest changes", "C at the grain boundaries of Rh (fcc), in which the boundary changes", "C at the Σ7 (321)[-111] symmetric tilt boundary of fcc metals, in which the host changes"], "method": "Plane-wave PAW r²SCAN, at a cutoff of 450 eV, with no spin–orbit coupling, zero-point energy or entropy. The periodic cell has 144 sites and one guest for every 0.81 nm² of the boundary, 8.5 Å from its images. Its size is fixed, and its second boundary, whose atoms are held, is 12.4 Å away. The learned potential PET-MAD proposed forms at the boundary from 62 starts. r²SCAN relaxed 7 of those forms, mostly the likeliest to be lowest. The perfect crystal, in a cell of 108 sites, was searched likewise. The starts had the guest both on sites and in holes, and an atom that it replaces goes to the perfect crystal. A guest beside a vacancy wasn't tried, and a large one may lie lower there. Relaxations ran to 0.015 eV/Å, looser than the program's default, on 5 k-points with a Gaussian smearing of 0.25 eV. Each energy is a single point on 29 k-points, at a smearing of 0.15 eV, with a search for lower electronic states, extrapolated to no smearing. In those the program solves a few k-points and interpolates to the rest, which isn't its default, and the search's trials take a coarser mesh. The other cells' meshes are about as dense. The other methods are such single points on r²SCAN's lowest structures, scaled to their own volume of Rh: PBEsol (390 eV, lengths × 0.9943) and RPBE (390 eV, lengths × 1.0142). Neighbours are an element's atoms up to 1.25 times as far as its nearest. A segregation energy is a form's energy less that of the guest's lowest form in the perfect crystal, so a negative one means that the boundary binds it. Whether the guest would dissolve or precipitate isn't tested.", "known_errors": "In our tests on 14 cases in metals, twice the area moved the lowest segregation energy by 0.04 eV on average (6% of the mean size, and at most 0.20 eV), and the change in the work of separation by 0.05 eV on average (5% of the mean size, and at most 0.39 eV). Harder searches on other potentials found a form over 0.05 eV lower, in the bulk or at the boundary, in none of 40 random cases, and on the faces in 1 of 40.", "lab_check": "This sort missed its lab check, of segregation energies in metals. Differences between guests' enthalpies in one metal were off by 0.43 eV, or 139% of their measured size. The median of three of our higher-energy boundaries stood for a polycrystal. Ours is the lowest site's energy at 0 K, while a measurement is made hot, and averages over many sites.", "clean_boundary": {"method": "r²SCAN", "crystal": "fcc", "sigma": 7, "disorientation_deg": 38.21, "energy_J_m2": 1.349, "excess_volume_A": 0.25, "work_of_separation_J_m2": 4.01, "roomiest_hole_radius_A": 2.13, "roomiest_hole_radius_in_the_bulk_A": 1.9, "repeat_in_coincidence_cells": 1, "found_by": "A search of 1,778 trials on interatomic potentials, ranked by the learned PET-MAD, varied the grains' slide, the boundary's number of atoms and its repeat, at the crystal's composition. r²SCAN relaxed the lowest candidates, and this is the lowest of those that ended soundly, or the simplest that ties with it."}, "in_the_perfect_crystal": [{"form": "interstitial", "r²SCAN": {"nearest_site_of_the_clean_cell_A": 1.9, "guest_to_neighbours_A": {"Rh": [2.0, 2.0, 2.0, 2.0, 2.0, 2.0]}, "guest_Voronoi_volume_A3": 8.0, "largest_move_of_the_host_A": 0.1, "guest_Bader_charge_e": -0.59}}, {"form": "off its site, with one Rh site left empty 1.9 Å away", "r²SCAN": {"site_without_the_guest": {"neighbours": "12 Rh at a mean 2.69 Å", "Voronoi_volume_A3": 13.7}, "guest_off_that_site_A": 1.86, "guest_to_neighbours_A": {"Rh": [1.96, 1.96, 1.96, 1.96, 2.0]}, "guest_Voronoi_volume_A3": 10.8, "largest_move_of_the_host_A": 0.08, "guest_Bader_charge_e": -0.52, "above_the_lowest_eV": 1.32}}], "at_the_boundary": [{"form": "interstitial, 0.9 Å from the plane", "such_places_per_nm2": 7.4, "r²SCAN": {"nearest_site_of_the_clean_cell_A": 1.79, "guest_to_neighbours_A": {"Rh": [1.95, 1.95, 1.97, 1.97, 2.01]}, "guest_Voronoi_volume_A3": 9.6, "largest_move_of_the_host_A": 0.17, "guest_Bader_charge_e": -0.52, "segregation_energy_eV": -0.45}}, {"form": "interstitial, 2.9 Å from the plane", "such_places_per_nm2": 7.4, "r²SCAN": {"nearest_site_of_the_clean_cell_A": 1.86, "guest_to_neighbours_A": {"Rh": [1.98, 1.98, 1.99, 2.0, 2.01, 2.04]}, "guest_Voronoi_volume_A3": 8.0, "largest_move_of_the_host_A": 0.15, "guest_Bader_charge_e": -0.59, "segregation_energy_eV": -0.29}}, {"form": "interstitial, 0.4 Å from the plane", "such_places_per_nm2": 7.4, "r²SCAN": {"nearest_site_of_the_clean_cell_A": 1.77, "guest_to_neighbours_A": {"Rh": [1.93, 1.96, 1.96, 1.98, 2.08]}, "guest_Voronoi_volume_A3": 9.8, "largest_move_of_the_host_A": 0.19, "guest_Bader_charge_e": -0.52, "segregation_energy_eV": -0.22}}, {"form": "interstitial, 0.5 Å from the plane", "such_places_per_nm2": 7.4, "r²SCAN": {"nearest_site_of_the_clean_cell_A": 2.08, "guest_to_neighbours_A": {"Rh": [2.08, 2.11, 2.12, 2.19, 2.2, 2.22, 2.6]}, "guest_Voronoi_volume_A3": 9.5, "largest_move_of_the_host_A": 0.1, "guest_Bader_charge_e": -0.61, "segregation_energy_eV": -0.15}}, {"form": "interstitial, 0.6 Å from the plane", "such_places_per_nm2": 7.4, "r²SCAN": {"nearest_site_of_the_clean_cell_A": 1.99, "guest_to_neighbours_A": {"Rh": [2.03, 2.05, 2.07, 2.13, 2.2, 2.33]}, "guest_Voronoi_volume_A3": 9.5, "largest_move_of_the_host_A": 0.09, "guest_Bader_charge_e": -0.58, "segregation_energy_eV": -0.09}}, {"form": "interstitial, 2.3 Å from the plane", "such_places_per_nm2": 7.4, "r²SCAN": {"nearest_site_of_the_clean_cell_A": 1.86, "guest_to_neighbours_A": {"Rh": [1.98, 1.98, 2.0, 2.03, 2.03, 2.07]}, "guest_Voronoi_volume_A3": 8.2, "largest_move_of_the_host_A": 0.17, "guest_Bader_charge_e": -0.59, "segregation_energy_eV": -0.07}}], "lowest_form": {"segregation_energy_eV": {"r²SCAN": -0.45, "PBEsol": -0.41, "RPBE": -0.36}, "agreement": "The methods agree on the sign. In r²SCAN, PBEsol and RPBE the boundary binds the guest. They span 0.09 eV, or 20% of the largest."}, "cohesion": {"method": "The cell is parted at the weakest cut that was found for the clean boundary (others may be as weak) by 13 Å of vacuum, with a dipole correction, and relaxed. The change in the work of separation is the guest's energy on the faces less that in its lowest form at the boundary (Rice and Wang's measure), so a positive one strengthens it and a negative one embrittles it. This is ideal brittle parting, with no plasticity, and it matters only as far as the guest gathers there. r²SCAN relaxed 3 of the potential's forms on the faces.", "lab_check": "This sort passed its lab check, of the sign of a guest's effect on cohesion in metals. Most of those measurements are loose, and the size of the change is unchecked.", "doubts": ["Some of these results are doubtful; see the notes after them."], "with_the_guest_in_its_lowest_form_on_or_just_under_either_face": {"form": "added, 0.3 Å beneath the outermost plane of a face", "r²SCAN": {"guest_to_neighbours_A": {"Rh": [1.91, 1.93, 1.96, 2.0]}, "largest_move_of_the_host_A": 0.15, "guest_Bader_charge_e": -0.49, "change_in_work_function_eV": 0.09, "segregation_energy_eV": -1.13}, "change_in_work_of_separation_eV_per_guest": {"r²SCAN": -0.67, "PBEsol": -0.69, "RPBE": -0.62}, "at_this_coverage": {"r²SCAN": {"J_m2": -0.13, "percent_of_the_clean_work": -3.3}}, "agreement": "The methods agree on the sign. In r²SCAN, PBEsol and RPBE it lowers the work of separation of the boundary. They span 0.07 eV, or 10% of the largest."}, "with_the_guest_left_where_that_cut_finds_it": "the same form", "notes_on_the_results": {"doubts": ["In r²SCAN, on the faces, the cell without the guest is magnetic, which may be an artefact."]}}, "structure": {"about": "The lowest form at the boundary, relaxed in r²SCAN, in Å, from the guest outwards. The boundary is normal to z.", "cell": [[8.777, -4.105, 0.0], [2.194, 8.21, 0.0], [0.0, 0.0, 24.875]], "atoms": "C 0.00 0.00 0.00; Rh -1.15 1.22 -0.99; Rh -0.06 -0.13 1.95; Rh 1.16 -0.34 -1.55; Rh -1.13 -1.53 -0.50; Rh 1.24 1.50 0.47; Rh -2.14 1.43 1.50; Rh 0.11 -2.68 1.50; Rh 3.24 -0.17 0.08; Rh -1.11 -0.60 -3.06; Rh 1.14 -2.97 -0.96; Rh 1.13 2.37 -2.05; Rh -3.41 -0.18 0.09; Rh 2.23 -1.42 2.33; Rh 0.01 2.70 2.35; Rh 2.24 1.16 2.88; Rh -2.20 -0.32 3.40; Rh 1.01 3.97 0.05; Rh -3.28 0.87 -2.50; Rh -3.25 -2.67 0.41; Rh -1.09 2.04 -3.54; Rh 3.31 0.87 -2.49; Rh -1.09 3.80 -1.51; Rh 1.10 -2.07 -3.52; Rh -1.08 -3.24 -2.52; Rh 1.09 0.59 -4.06; Rh -3.30 -1.77 -2.03; Rh -3.28 2.70 -0.43; Rh 3.32 -1.78 -2.02; Rh 3.33 2.69 -0.46; Rh 0.01 -1.79 3.92; Rh 3.38 -2.66 0.41; Rh 0.01 0.88 4.41; Rh -2.15 -2.93 2.84; Rh -2.30 3.92 1.80; Rh 4.47 1.45 1.48; Rh -2.18 2.34 3.91; Rh 2.11 -4.28 1.80; Rh -4.37 -1.42 2.33; Rh -4.36 1.16 2.85; Rh 2.20 -0.60 4.89; Rh 4.39 -0.32 3.38; Rh 0.00 -4.43 3.38; Rh -3.28 3.50 -3.01; Rh -1.09 -2.36 -5.04; Rh 3.29 -0.88 -4.54; Rh -3.30 -0.88 -4.55; Rh 1.10 3.22 -4.56; Rh -1.10 0.27 -5.57; Rh 1.11 -4.71 -3.02; Rh 3.30 -4.42 -1.50; Rh 2.21 -3.24 4.37; Rh 0.00 3.51 4.89; Rh 2.20 2.04 5.40; Rh -2.19 -2.07 5.40; Rh -3.28 1.76 -5.03; Rh 1.11 -1.20 -6.05; Rh 3.30 1.75 -5.03; Rh -3.27 5.27 -0.97; Rh -1.10 4.68 -4.05; Rh 3.29 -3.53 -4.04; Rh 4.41 2.34 3.90; Rh -2.20 0.58 5.93; Rh 0.00 -0.88 6.43; Rh -4.38 -0.60 4.90; Rh -1.09 2.91 -6.06; Rh 1.10 1.45 -6.56; Rh 1.10 -3.83 -5.57; Rh 0.00 -3.54 5.93; Rh -2.18 4.98 4.36; Rh 0.01 1.76 6.92; Rh -4.39 2.04 5.39; Rh 4.39 0.58 5.92; Rh -2.20 3.22 6.42; Rh 2.20 -2.36 6.90; Rh 2.19 0.27 7.44; Rh -3.29 -2.65 -6.55; Rh 3.30 -2.66 -6.55; Rh -3.29 -0.01 -7.07; Rh 3.30 -0.02 -7.07; Rh -1.10 -1.48 -7.58; Rh -3.29 6.14 -3.52; Rh -3.29 4.38 -5.56; Rh 1.10 4.09 -7.07; Rh -1.11 1.15 -8.11; Rh -2.19 -1.20 7.92; Rh 2.19 -4.99 6.42; Rh -4.38 -2.35 6.90; Rh 0.00 4.38 7.44; Rh 1.09 -0.32 -8.56; Rh -4.39 0.27 7.44; Rh -3.29 2.63 -7.58; Rh 3.29 2.63 -7.58; Rh 3.30 -5.30 -6.05; Rh 1.09 -2.95 -8.10; Rh 2.20 2.90 7.93; Rh -2.19 1.45 8.42; Rh 0.01 -2.66 8.43; Rh 0.00 -0.01 8.95; Rh 4.39 -1.20 7.92; Rh -1.10 3.79 -8.56; Rh 1.10 2.35 -9.09; Rh 4.39 1.45 8.42; Rh 2.19 -1.48 9.45; Rh 0.00 2.63 9.45; Rh -3.29 -1.76 -9.09; Rh 3.30 -1.76 -9.08; Rh -2.19 4.09 8.94; Rh 2.20 -4.12 8.94; Rh 3.26 0.86 -9.60; Rh 3.28 -4.42 -8.56; Rh -3.32 0.86 -9.60; Rh -1.13 -3.25 -9.60; Rh -3.30 5.26 -8.10; Rh -1.11 -0.67 -10.12; Rh 2.18 1.15 9.97; Rh -4.39 -1.48 9.45; Rh -2.20 -2.95 9.98; Rh -2.20 -0.32 10.43; Rh 1.21 -1.91 -10.65; Rh -0.99 2.20 -10.65; Rh -4.40 1.15 9.97; Rh 1.02 0.58 -10.98; Rh 0.01 -1.76 10.96; Rh -3.30 3.44 -10.12; Rh 1.09 -4.77 -10.12; Rh 4.38 -0.32 10.43; Rh -0.01 -4.42 10.44; Rh -2.19 2.35 10.96; Rh -0.03 0.86 11.47; Rh 3.21 -3.53 -10.98; Rh -1.17 4.68 -10.98; Rh 4.39 2.34 10.96; Rh -5.38 -1.91 -10.65; Rh 2.16 -3.25 11.47; Rh 2.19 -0.66 12.00; Rh -2.27 0.58 -12.03; Rh -0.01 3.44 12.00; Rh -0.08 -3.53 -12.03; Rh -2.09 -1.91 -12.35; Rh -2.23 4.96 11.47; Rh 2.30 2.20 -12.35; Rh 4.31 0.58 -12.03; Rh -4.40 -0.66 12.00; Rh -4.28 2.20 -12.35"}, "run_times": ["relaxations with the learned potential PET-MAD, which propose the guest's sites, 3 runs (108 to 144 atoms): 63 to 447 s each on 16 vCPUs (AMD EPYC, Intel Xeon).", "r²SCAN relaxation, 13 runs (108 to 145 atoms): 100 to 1,205 s each on 8 vCPUs (AMD EPYC, Intel Xeon).", "r²SCAN single point, with a search for lower electronic states, in the DFT code, 15 runs (108 to 145 atoms): 33 to 149 s each on one H200.", "PBEsol stresses of the perfect crystal, for its lattice, in the DFT code (1 atoms): 6 s on 16 vCPUs (AMD EPYC).", "PBEsol single point, with a search for lower electronic states, in the DFT code (109 atoms): 24 s on one H100.", "PBEsol single point, with a search for lower electronic states, in the DFT code, 5 runs (108 to 145 atoms): 22 to 42 s each on one H200.", "RPBE stresses of the perfect crystal, for its lattice, in the DFT code (1 atoms): 5 s on 16 vCPUs (AMD EPYC).", "RPBE single point, with a search for lower electronic states, in the DFT code, 6 runs (108 to 145 atoms): 19 to 45 s each on one H200.", "r²SCAN single point, with a search for lower electronic states, in the DFT code (144 atoms): 1,452 s on 16 vCPUs (AMD EPYC).", "r²SCAN relaxation, 4 runs (144 to 145 atoms): 1,046 to 1,187 s each on 16 vCPUs (AMD EPYC, Intel Xeon).", "r²SCAN relaxation, 4 runs (144 to 145 atoms): 22 to 25 s each on one H200."]}